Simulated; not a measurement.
{"series": "Local modes of Ca_Al–H_i in wurtzite AlN, by charge", "what_changes": "the charge", "about": "These values are gathered from the members' own records, and the series may have further members that aren't given here. A pair of members is compared in the methods that have both. The methods disagree on it if two put it in opposite orders, each by more than any stated margin, and it's otherwise too close to tell if one is within that margin. Signs are counted likewise. A percentage is null where the mean size is within the margin. Agreement between methods doesn't show that they're right.", "quantities": [{"quantity": "the harmonic wavenumber of the highest local vibrational mode of the defect's light atoms and their neighbours, in cm⁻¹", "methods_and_checks": ["Plane-wave PAW DFT in VASP, by finite displacements, in cells of 64 to 224 sites. Each method relaxes the defect itself, on one fixed lattice. A mode counts as local only outside the host's phonon bands, so a defect with none may still vibrate faster than one whose mode lies in a gap between them. Another method's value is for the mode that is highest in r²SCAN, though it may not be that method's own highest. It's r²SCAN's value times their ratio, which may be from a smaller cell or fewer k-points. A small v is a vacancy. For modes of H, r²SCAN passed a check against 43 measured lines, mostly stretches, in Si, Ge, III–V and II–VI compounds and oxides. Taking the anharmonic fundamental where one is given, it was 3.3% off on average and 12% at worst, and its changes between defects in one host were 15% off, with the right sign in all 61 that were over 3%. Ten of those stretches have only a harmonic value, which was 5% too high on average. With the same anharmonic shifts, HSE06 was about 4% off (mostly too high), PBEsol 6% (mostly too low) and RPBE 3%."], "members": [{"member": "0", "note": "In r²SCAN it lies 275% above the host's phonon bands. The light atom with the largest share is H (94%), which is nearest to N at 1.02 Å.", "r²SCAN": 3372.0, "HSE06": 3401.0, "PBEsol": 3189.0, "RPBE": 3267.0}, {"member": "+1", "note": "In r²SCAN it lies 272% above the host's phonon bands. The light atom with the largest share is H (94%), which is nearest to N at 1.02 Å.", "r²SCAN": 3339.0, "HSE06": 3374.0, "RPBE": 3237.0}], "agreement": {"margin": 10.0, "all methods": {"on_each_member's_sign": {"agree": 2, "disagree": 0}, "on_each_pair's_order": {"agree": 1, "disagree": 0}}, "HSE06 against r²SCAN": {"on_each_member's_sign": {"agree": 2, "disagree": 0}, "on_each_pair's_order": {"agree": 1, "disagree": 0}, "mean_difference": 32.0, "mean_absolute_difference_as_percent_of_the_mean_size": 1.0, "mean_absolute_difference_in_changes_between_members_as_percent_of_their_mean_size": 18.2}, "RPBE against r²SCAN": {"on_each_member's_sign": {"agree": 2, "disagree": 0}, "on_each_pair's_order": {"agree": 1, "disagree": 0}, "mean_difference": -104.0, "mean_absolute_difference_as_percent_of_the_mean_size": 3.1, "mean_absolute_difference_in_changes_between_members_as_percent_of_their_mean_size": 9.1}}}]}